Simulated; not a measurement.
{"formula": "YSi4B18C", "space_group": "C2/m", "property": "orbital make-up of the electronic states", "method": {"name": "r²SCAN, with Löwdin's projections of the states", "program": "our DFT code", "known_error": "In our tests on 61 crystals, our DFT code and VASP agreed within 0.05 eV on a centre and 1 point on a share nine times in ten, but another choice of orbitals often changes a share by 10 to 60% of itself, and typically moves a centre by 0.1 eV, or by 0.3 for an early metal's d and 0.7 for a metal's p."}, "notes": ["Our DFT code projects the states on free atoms' orbitals, made orthogonal by Löwdin's method, and our own script averages over energy, so counts and shares are approximate.", "A shell's centre is the mean energy of the middle 80% of its filled states, over all its element's atoms, and its marks are the means around their 10% and 90% points. Its count includes its share of the bonds, so a formally empty shell has one too.", "Energies are from the valence-band top, and states are counted down to −17 eV. A shell may have gaps between its marks, so its centre is a mean and needn't be a level. Weight in a distant band can pull a mark far out, and the centre too.", "The shares of the highest filled and the lowest empty state are means over any states that are degenerate with them. Those within 0.3 eV can differ, since a flatter band nearby can outweigh that state.", "The rest of the states lies in shells that aren't named, such as most elements' outer s, or in no orbital, as between the atoms. Most metals' empty p shells aren't projected on, so their neighbours' counts and shares take in part of that weight.", "The d shell of Y is wide enough to take in part of the neighbours' states, so its weight in the filled states can be too high.", "The remaining notes are on the crystal's structure and ground state.", "In an intermetallic compound, boride, carbide or silicide of a transition metal, the gap in r²SCAN can be too wide as well as too narrow."], "structure": {"cell": {"a": 12.274, "b": 10.001, "c": 7.886, "beta": 104.95}, "sites": [["Y", "4e", 0.25, 0.25, 0], ["Si", "4i", 0.0711, 0, 0.9276], ["Si", "4i", 0.2354, 0, 0.1615], ["Si", "8j", 0.0384, 0.193, 0.7551], ["B", "4i", 0.3763, 0, 0.0631], ["B", "4i", 0.4877, 0, 0.7697], ["B", "8j", 0.0342, 0.3564, 0.9127], ["B", "8j", 0.1091, 0.4105, 0.1274], ["B", "8j", 0.1185, 0.2044, 0.3947], ["B", "8j", 0.1423, 0.3704, 0.4879], ["B", "8j", 0.1577, 0.219, 0.6248], ["B", "8j", 0.1965, 0.3239, 0.3024], ["B", "8j", 0.2125, 0.0851, 0.5222], ["B", "8j", 0.2386, 0.1537, 0.3271], ["C", "4i", 0.4482, 0, 0.551]], "relaxed_in": "r²SCAN", "starting_structure": "a guess, made by putting other elements into another crystal's structure, and relaxing or resizing it with learned potentials"}, "values": {"filled_shells": {"Y 4d": {"electrons_per_atom": 1.8, "centre_eV": -4.04, "lower_mark_eV": -9.3, "upper_mark_eV": -1.0}, "Si 3p": {"electrons_per_atom": 2.6, "centre_eV": -3.01, "lower_mark_eV": -7.8, "upper_mark_eV": -0.6}, "B 2p": {"electrons_per_atom": 2.4, "centre_eV": -4.78, "lower_mark_eV": null, "upper_mark_eV": -1.1}, "C 2p": {"electrons_per_atom": 3.2, "centre_eV": -3.29, "lower_mark_eV": -8.3, "upper_mark_eV": -0.9}}, "shares_within_0.3_eV_of_the_valence_band_top_percent": {"B 2p": 53, "Si 3p": 37, "Y 4d": 4, "C 2p": 2, "the rest": 5}, "shares_within_0.3_eV_of_the_conduction_band_bottom_percent": {"Y 4d": 44, "B 2p": 37, "Si 3p": 9, "C 2p": 1, "the rest": 10}, "shares_of_the_highest_filled_state_percent": {"B 2p": 56, "Si 3p": 36, "Y 4d": 3, "C 2p": 1, "the rest": 4}, "shares_of_the_lowest_empty_state_percent": {"Y 4d": 54, "B 2p": 31, "Si 3p": 6, "the rest": 9}}, "ground_state": {"method": "r²SCAN", "program": "our DFT code", "energy_above_hull_meV_per_atom": 2, "magnetic_order": "none"}, "notes_on_the_results": {"notes": ["Part of B 2p lies far down, among the s bands, which pull its lower mark down to −11.1 eV, so that isn't given as a value."]}, "run_times": {"this_property": ["Our DFT code, r²SCAN single point with density of states (48 atoms, 4×4×4 k-mesh, 8×8×8 k-mesh for the density of states): 1.8 min on 16 vCPUs (AMD EPYC)."]}}